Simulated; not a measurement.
{"material": "P6₃/mmc Ti(10-10) on Pmn2₁ Cu₃PSe₄(010)", "family": "metals on semiconductors and insulators", "design": {"substrate": "Cu3PSe4", "film": "Ti", "fit": 1}, "method": "One abrupt interface between two stoichiometric slabs in vacuum, at 0 K, with the film strained to the substrate. Indices are on the axes of each space group's standard setting. Each crystal was relaxed beforehand in r²SCAN+rVV10 in VASP. The learned potential PET-MAD ranked its faces and endings, and with D3 chose the arrangement, and but for magnetic metals and some other magnets set the film's thinning and inner displacements and each slab's far face, which DFT holds as they are. r²SCAN+rVV10 in our DFT code (PAW, 480 eV, dipole correction) relaxed up to 6 Å on each side of the interface, and the same atoms of each slab alone, for up to three pairs of endings. The values are those of the pair with the highest work of separation less the cost of its two cuts, which is the potential's less what the bare slabs gain in DFT. Band edges are those of the unstrained bulk crystals in HSE06, plus any spin–orbit shift from r²SCAN in VASP, lined up by the atoms' potentials in each slab's middle, and followed to the interface along any field there.", "check_against_measurements": {"summary": "The barriers were compared with published measurements on 249 pairs, whatever face was measured and with a pair's two barriers related by its measured gap, and were 0.45 eV off for electrons and 0.53 for holes (root mean square), with the largest misses on wide gaps. Their differences between two substrates under one metal beat predicting none, though for electrons only narrowly without the gaps of over 5 eV, but those between two metals on one substrate didn't: they were 0.44 eV off against 0.38, though 70% of those measured at 0.2 eV or more had the right sign. The works were compared with those of 62 pairs, mostly from liquid drops on ceramics or glass and then raised by 28% (the median by which the solid metals' calculated surface energies exceed their liquids' measured surface tensions), and were 0.76 J/m² too high on average, most of all on nitrides, SiC and diamond, and their differences were worse than predicting none (1.04 against 0.54 J/m²). The dipole is unchecked. Where two metals' barriers were calculated to differ by 0.65 eV or more, the measured difference was typically a third of that, so a ranking of metals is the calculation's, and may not hold in real contacts. The 25 electron barriers that were calculated at 0.6 eV or less, with 1.5 eV or more for holes, were 0.5 eV too low on average. About a fifth of the library was added after this comparison: most of its magnets, ordered alloys and semimetals, every crystal of over 24 atoms, and those with Pr, Nd or a noble gas. Eleven electron barriers with those metals, seven of them Cr's, were then 0.77 eV off, or 0.43 without Cr on BN, which was 2.2 eV too low. Three more were stopped unfinished.", "properties": {"electron barrier": {"bar": "missed, with an error in a change of substrate of 0.63 eV, against a bar of 0.40 and 1.31 for predicting no change", "least_change_taken_as_resolved": "0.65 eV"}, "hole barrier": {"bar": "missed, with an error in a change of substrate of 0.80 eV, against a bar of 0.40 and 1.71 for predicting no change", "least_change_taken_as_resolved": "0.8 eV"}}, "failed": {"a barrier's change between two metals on one substrate": "an error of 0.44 eV, against a bar of 0.40 and 0.38 for predicting no change", "work of separation": "an error in a change of 1.04 J/m², against a bar of 0.45 and 0.54 for predicting no change"}}, "known_limit": "Against measurements of liquid metals on crystals with a gap, this method's works of separation did worse than predicting no change. They are those of ideal, clean faces, and can be many times the measured ones, above all on diamond, SiC and nitrides.", "warnings": ["Nothing tests how far the two crystals would react in time, or whether this interface could be grown. Other faces, endings or oxygen contents can give very different values."], "caution": "Some of these results are doubtful; see the notes after them.", "substrate": {"formula": "Cu3PSe4", "space_group": "Pmn2_1", "lattice_lengths_A": [7.638, 6.639, 6.357], "face": "(010)", "cells_in_the_ending": 1, "outer_planes_before_relaxing": "Cu₂Se₂, CuPSe₂ at 1.2 Å", "on_the_relaxed_bare_face": "each element's outermost atom lies at a depth of 0.0 Å for Se, 0.9 Å for Cu and 1.1 Å for P", "hse06_gap_eV": 1.07, "r2scan_rvv10_gap_without_spin_orbit_coupling_eV": 0.37, "spin_orbit_coupling_included": true, "bare_ionisation_energy_eV": 5.28, "bare_electron_affinity_eV": 4.21}, "film": {"formula": "Ti", "space_group": "P6_3/mmc", "lattice_lengths_A": [2.93, 2.93, 4.638], "face": "(10-10)", "cells_in_the_ending": 1, "outer_planes_before_relaxing": "Ti, Ti at 0.8 Å, Ti at 2.5 Å", "note": "The lattice lengths are the unstrained crystal's, and the bare levels the strained film's.", "bare_work_function_eV": 4.01}, "fit": "7 cells of Ti(10-10) on 2 of Cu₃PSe₄(010), with [1-21-1] along [101], in 97.1 Å² and 198 atoms; the film is strained by +2.2% and −0.1% in the plane and −0.8% along its normal", "values": {"electron_barrier_eV": 0.69, "hole_barrier_eV": 0.38, "work_of_separation_J_per_m2": 3.81, "shortest_distance_across_A": 2.36, "interface_dipole_eV": -0.89}, "standard_errors": {"electron_barrier_eV": 0.2, "hole_barrier_eV": 0.2, "interface_dipole_eV": 0.2}, "definitions": {"electron_barrier_eV": "The substrate's conduction edge less the Fermi level.", "hole_barrier_eV": "The Fermi level less the substrate's valence edge.", "work_of_separation_J_per_m2": "The energy to part the interface into two relaxed slabs, with the film still strained.", "shortest_distance_across_A": "The shortest distance between an atom of the substrate and one of the film.", "interface_dipole_eV": "How far joining raises the film's levels against the substrate's, from where a common vacuum level puts them.", "standard_errors": "Rough allowances for tied endings, a field in a slab, charge in r²SCAN's bands or a semimetal's gap on the k-mesh. They aren't statistical, and leave out the method's own error."}, "search": ["the learned potential PET-MAD, with D3's dispersion, relaxed 32 placings, and has a work of separation of 3.97 J/m² for this one", "Cu₃PSe₄ ends, before relaxing and in one cell of its face, in Cu₂Se₂, CuPSe₂ at 1.2 Å", "Ti ends, before relaxing and in one cell of its face, in Ti, Ti at 0.8 Å, Ti at 2.5 Å"], "other_endings": [], "bonding": "shortest distance across 2.36 Å (Ti–P, the film's atom first); contacts within 1.17 times their covalent radii and 0.7 Å of both atoms' shortest: Ti–P 4.1 per nm² at 2.36–2.50 Å, Ti–Se 24.7 per nm² at 2.42–3.06 Å, Ti–Cu 12.4 per nm² at 2.58–3.05 Å", "structure": {"cell_A": [[6.357, 7.638, 0.0], [-6.357, 7.638, 0.0], [0.0, 0.0, 50.4]], "symbols": "Se Se Cu Cu Se P Cu Se Se Cu P Se Cu Cu Se Se Se Se Cu Cu Se P Cu Se Se Cu P Se Cu Cu Se Se Se Se Cu Cu Se P Cu Se Se Cu P Se Cu Cu Se Se Se Se Cu Cu Se P Cu Se Se Cu P Se Cu Cu Se Se Se Se Cu Cu Se P Cu Se Se Cu P Se Cu Cu Se Se Se Se Cu Cu Se P Cu Se Se Cu P Se Cu Cu Se Se Se Se Cu Cu Se P Cu Se Se Cu P Se Cu Cu Se Se Se Se Cu Cu Se P Cu Se Se Cu P Se Cu Cu Se Se Ti Ti Ti Ti Ti Ti Ti Ti Ti Ti Ti Ti Ti Ti Ti Ti Ti Ti Ti Ti Ti Ti Ti Ti Ti Ti Ti Ti Ti Ti Ti Ti Ti Ti Ti Ti Ti Ti Ti Ti Ti Ti Ti Ti Ti Ti Ti Ti Ti Ti Ti Ti Ti Ti Ti Ti Ti Ti Ti Ti Ti Ti Ti Ti Ti Ti Ti Ti Ti Ti", "substrate_atoms": 128, "positions_from_the_learned_potential_A": [[-0.66, 9.65, 6.78], [-0.67, 13.28, 6.78], [-2.76, 9.48, 7.7], [3.58, 5.79, 7.7], [2.31, 3.82, 7.68], [0.05, 3.83, 7.91], [6.12, 7.65, 8.07], [-4.06, 7.64, 8.27], [-0.75, 11.46, 10.05], [-3.15, 11.46, 9.93], [-3.16, 7.64, 10.33], [-0.9, 7.64, 10.36], [0.09, 1.96, 11.26], [0.09, 5.67, 11.26], [-3.9, 9.49, 11.35], [2.46, 5.78, 11.35], [-0.72, 9.6, 13.51], [-0.72, 13.31, 13.51], [-3.09, 9.51, 13.61], [3.27, 5.76, 13.61], [2.29, 3.82, 14.55], [0.02, 3.82, 14.6], [-6.36, 7.64, 14.73], [-3.96, 7.64, 14.79], [-0.78, 11.46, 16.71], [-3.18, 11.46, 16.76], [-3.16, 7.64, 16.9], [-0.89, 7.64, 16.94], [0.09, 1.94, 17.89], [0.09, 5.69, 17.89], [-3.9, 9.49, 17.99], [2.46, 5.78, 17.99], [-0.72, 9.6, 20.15], [-0.72, 13.31, 20.15], [-3.09, 9.51, 20.25], [3.27, 5.76, 20.25], [2.29, 3.82, 21.19], [0.02, 3.82, 21.24], [-6.36, 7.64, 21.37], [-3.96, 7.64, 21.43], [-0.78, 11.46, 23.34], [-3.18, 11.46, 23.4], [-3.16, 7.64, 23.54], [-0.89, 7.64, 23.58], [0.09, 1.94, 24.53], [0.09, 5.69, 24.53], [-3.9, 9.49, 24.63], [2.46, 5.78, 24.63], [-0.7, 9.58, 26.83], [-0.78, 13.25, 26.74], [-3.03, 9.77, 26.83], [3.2, 5.83, 26.93], [2.26, 3.9, 27.92], [-0.0, 3.86, 28.0], [6.14, 7.59, 28.01], [-4.18, 7.89, 27.73], [-2.6, 11.57, 31.13], [4.11, 7.31, 29.89], [-3.43, 6.41, 29.15], [-1.43, 7.2, 29.95], [-0.36, 1.08, 31.59], [-0.99, 5.28, 31.4], [-4.12, 8.92, 31.63], [1.07, 6.53, 31.88], [-0.66, 2.01, 6.78], [-0.67, 5.64, 6.78], [3.59, 9.48, 7.7], [-2.77, 5.79, 7.7], [2.31, 11.45, 7.68], [0.05, 11.46, 7.91], [-0.24, 7.65, 8.07], [2.3, 7.64, 8.27], [-0.75, 3.82, 10.05], [-3.15, 3.82, 9.93], [3.19, 7.64, 10.33], [5.46, 7.64, 10.36], [0.09, 9.6, 11.26], [0.09, 13.31, 11.26], [2.46, 9.49, 11.35], [-3.9, 5.78, 11.35], [-0.72, 1.96, 13.51], [-0.72, 5.68, 13.51], [3.27, 9.51, 13.61], [-3.09, 5.76, 13.61], [2.29, 11.46, 14.55], [0.02, 11.46, 14.6], [0.0, 7.64, 14.73], [2.4, 7.64, 14.79], [-0.78, 3.82, 16.71], [-3.18, 3.82, 16.76], [3.2, 7.64, 16.9], [5.47, 7.64, 16.94], [0.09, 9.58, 17.89], [0.09, 13.33, 17.89], [2.46, 9.49, 17.99], [-3.9, 5.78, 17.99], [-0.72, 1.96, 20.15], [-0.72, 5.68, 20.15], [3.27, 9.51, 20.25], [-3.09, 5.76, 20.25], [2.29, 11.46, 21.19], [0.02, 11.46, 21.24], [0.0, 7.64, 21.37], [2.4, 7.64, 21.43], [-0.78, 3.82, 23.34], [-3.18, 3.82, 23.4], [3.2, 7.64, 23.54], [5.47, 7.64, 23.58], [0.09, 9.58, 24.53], [0.09, 13.33, 24.53], [2.46, 9.49, 24.63], [-3.9, 5.78, 24.63], [-0.73, 2.0, 26.81], [-0.72, 5.67, 26.74], [3.26, 9.33, 26.89], [-3.11, 5.83, 26.93], [2.26, 11.37, 27.69], [-0.02, 11.47, 27.96], [0.07, 7.58, 27.97], [2.42, 7.63, 28.35], [-1.45, 3.02, 30.64], [2.87, 9.76, 29.56], [3.75, 7.88, 32.03], [-0.06, 14.16, 30.33], [-1.44, 9.33, 31.11], [-0.43, 11.78, 30.12], [0.92, 10.04, 31.14], [-3.84, 4.99, 31.85], [-4.81, 9.32, 43.62], [2.0, 4.41, 42.85], [-3.44, 9.87, 41.27], [3.37, 4.96, 40.47], [-4.8, 9.31, 38.78], [2.01, 4.4, 37.94], [-3.41, 9.9, 36.26], [3.44, 4.9, 35.22], [-4.9, 9.33, 33.92], [1.94, 4.37, 32.84], [-2.99, 4.95, 43.62], [-2.54, 7.68, 42.85], [-1.63, 5.5, 41.27], [-1.17, 8.23, 40.47], [-2.98, 4.95, 38.78], [-2.53, 7.68, 37.94], [-1.64, 5.5, 36.41], [-1.3, 8.15, 35.3], [-2.84, 4.97, 34.05], [-2.38, 7.36, 32.58], [5.18, 8.23, 43.62], [-0.72, 3.32, 42.85], [0.19, 1.14, 41.27], [0.65, 3.87, 40.47], [5.19, 8.22, 38.78], [-0.71, 3.31, 37.94], [0.21, 1.14, 36.36], [0.67, 3.9, 35.46], [5.14, 8.24, 34.02], [-0.72, 3.28, 33.06], [0.64, 11.5, 43.62], [-5.26, 6.59, 42.85], [2.01, 12.05, 41.27], [-3.89, 7.14, 40.47], [0.65, 11.5, 38.78], [-5.25, 6.59, 37.94], [1.94, 12.05, 36.25], [-3.92, 7.15, 35.37], [0.65, 11.59, 33.52], [-5.28, 6.77, 32.73], [2.46, 7.14, 43.62], [2.91, 9.86, 42.85], [3.82, 7.68, 41.27], [-2.08, 2.78, 40.47], [2.47, 7.13, 38.78], [2.92, 9.86, 37.94], [3.83, 7.63, 36.37], [-2.06, 2.76, 35.49], [2.51, 7.12, 33.92], [3.03, 10.04, 32.59], [-2.08, 10.41, 43.62], [-1.63, 13.14, 42.85], [-0.72, 10.96, 41.27], [-0.26, 13.69, 40.47], [-2.07, 10.41, 38.78], [-1.62, 13.13, 37.94], [-0.69, 10.87, 36.03], [-0.25, 13.66, 35.25], [-2.2, 10.25, 33.49], [4.8, 5.77, 32.46], [-0.27, 6.04, 43.62], [0.19, 8.77, 42.85], [1.1, 6.59, 41.27], [1.55, 9.32, 40.47], [-0.26, 6.04, 38.78], [0.2, 8.77, 37.94], [1.1, 6.67, 36.29], [1.68, 9.41, 35.28], [-0.27, 5.98, 33.97], [0.18, 8.71, 33.1]], "relaxed_positions_A": [[-0.66, 9.65, 6.78], [-0.67, 13.28, 6.78], [-2.76, 9.48, 7.7], [3.58, 5.79, 7.7], [2.31, 3.82, 7.68], [0.05, 3.83, 7.91], [6.12, 7.65, 8.07], [-4.06, 7.64, 8.27], [-0.75, 11.46, 10.05], [-3.15, 11.46, 9.93], [-3.16, 7.64, 10.33], [-0.9, 7.64, 10.36], [0.09, 1.96, 11.26], [0.09, 5.67, 11.26], [-3.9, 9.49, 11.35], [2.46, 5.78, 11.35], [-0.72, 9.6, 13.51], [-0.72, 13.31, 13.51], [-3.09, 9.51, 13.61], [3.27, 5.76, 13.61], [2.29, 3.82, 14.55], [0.02, 3.82, 14.6], [-6.36, 7.64, 14.73], [-3.96, 7.64, 14.79], [-0.78, 11.46, 16.71], [-3.18, 11.46, 16.76], [-3.16, 7.64, 16.9], [-0.89, 7.64, 16.94], [0.09, 1.94, 17.89], [0.09, 5.69, 17.89], [-3.9, 9.49, 17.99], [2.46, 5.78, 17.99], [-0.72, 9.6, 20.15], [-0.72, 13.31, 20.15], [-3.09, 9.51, 20.25], [3.27, 5.76, 20.25], [2.29, 3.82, 21.19], [0.02, 3.82, 21.24], [-6.36, 7.64, 21.37], [-3.96, 7.64, 21.43], [-0.78, 11.46, 23.34], [-3.18, 11.46, 23.4], [-3.16, 7.64, 23.54], [-0.89, 7.64, 23.58], [0.09, 1.94, 24.53], [0.09, 5.69, 24.53], [-3.9, 9.49, 24.63], [2.46, 5.78, 24.63], [-0.69, 9.58, 26.82], [-0.79, 13.25, 26.72], [-3.03, 9.8, 26.84], [3.18, 5.84, 26.91], [2.25, 3.93, 27.94], [-0.02, 3.87, 28.01], [6.18, 7.59, 27.96], [-4.14, 7.9, 27.74], [-2.57, 11.57, 31.21], [4.12, 7.36, 29.9], [-3.4, 6.4, 29.14], [-1.41, 7.17, 29.96], [-0.36, 0.98, 31.69], [-1.13, 5.28, 31.53], [-4.13, 8.89, 31.65], [1.06, 6.47, 31.86], [-0.66, 2.01, 6.78], [-0.67, 5.64, 6.78], [3.59, 9.48, 7.7], [-2.77, 5.79, 7.7], [2.31, 11.45, 7.68], [0.05, 11.46, 7.91], [-0.24, 7.65, 8.07], [2.3, 7.64, 8.27], [-0.75, 3.82, 10.05], [-3.15, 3.82, 9.93], [3.19, 7.64, 10.33], [5.46, 7.64, 10.36], [0.09, 9.6, 11.26], [0.09, 13.31, 11.26], [2.46, 9.49, 11.35], [-3.9, 5.78, 11.35], [-0.72, 1.96, 13.51], [-0.72, 5.68, 13.51], [3.27, 9.51, 13.61], [-3.09, 5.76, 13.61], [2.29, 11.46, 14.55], [0.02, 11.46, 14.6], [0.0, 7.64, 14.73], [2.4, 7.64, 14.79], [-0.78, 3.82, 16.71], [-3.18, 3.82, 16.76], [3.2, 7.64, 16.9], [5.47, 7.64, 16.94], [0.09, 9.58, 17.89], [0.09, 13.33, 17.89], [2.46, 9.49, 17.99], [-3.9, 5.78, 17.99], [-0.72, 1.96, 20.15], [-0.72, 5.68, 20.15], [3.27, 9.51, 20.25], [-3.09, 5.76, 20.25], [2.29, 11.46, 21.19], [0.02, 11.46, 21.24], [0.0, 7.64, 21.37], [2.4, 7.64, 21.43], [-0.78, 3.82, 23.34], [-3.18, 3.82, 23.4], [3.2, 7.64, 23.54], [5.47, 7.64, 23.58], [0.09, 9.58, 24.53], [0.09, 13.33, 24.53], [2.46, 9.49, 24.63], [-3.9, 5.78, 24.63], [-0.73, 2.01, 26.8], [-0.71, 5.68, 26.73], [3.26, 9.35, 26.88], [-3.12, 5.84, 26.92], [2.26, 11.37, 27.71], [-0.03, 11.47, 27.93], [0.07, 7.59, 27.98], [2.43, 7.66, 28.33], [-1.4, 2.98, 30.71], [2.92, 9.77, 29.58], [3.67, 7.86, 32.06], [-0.04, 14.14, 30.32], [-1.47, 9.34, 31.09], [-0.47, 11.77, 30.08], [0.92, 10.02, 31.09], [-3.89, 4.93, 31.85], [-4.79, 9.32, 43.67], [2.02, 4.41, 42.89], [-3.42, 9.87, 41.32], [3.39, 4.96, 40.52], [-4.78, 9.31, 38.82], [2.03, 4.4, 37.99], [-3.43, 9.89, 36.29], [3.44, 4.92, 35.38], [-4.91, 9.3, 33.96], [1.93, 4.33, 32.89], [-2.97, 4.95, 43.67], [-2.52, 7.68, 42.89], [-1.61, 5.5, 41.32], [-1.15, 8.23, 40.52], [-2.96, 4.95, 38.82], [-2.51, 7.68, 37.99], [-1.62, 5.49, 36.41], [-1.25, 8.17, 35.35], [-2.84, 5.0, 34.04], [-2.32, 7.38, 32.61], [5.2, 8.23, 43.67], [-0.7, 3.32, 42.89], [0.21, 1.14, 41.32], [0.67, 3.87, 40.52], [5.21, 8.22, 38.82], [-0.69, 3.31, 37.99], [0.21, 1.12, 36.38], [0.68, 3.9, 35.47], [5.08, 8.25, 34.08], [-0.69, 3.24, 33.1], [0.66, 11.5, 43.67], [-5.24, 6.59, 42.89], [2.03, 12.05, 41.32], [-3.87, 7.14, 40.52], [0.67, 11.5, 38.82], [-5.23, 6.59, 37.99], [1.97, 12.07, 36.27], [-3.88, 7.16, 35.43], [0.64, 11.49, 33.62], [-5.28, 6.73, 32.82], [2.48, 7.13, 43.67], [2.93, 9.86, 42.89], [3.84, 7.68, 41.32], [-2.06, 2.78, 40.52], [2.49, 7.13, 38.82], [2.94, 9.86, 37.99], [3.85, 7.65, 36.42], [-2.06, 2.78, 35.52], [2.49, 7.04, 34.0], [3.01, 10.04, 32.65], [-2.06, 10.41, 43.67], [-1.61, 13.14, 42.89], [-0.7, 10.96, 41.32], [-0.24, 13.69, 40.52], [-2.05, 10.4, 38.82], [-1.6, 13.13, 37.99], [-0.65, 10.88, 36.15], [-0.28, 13.65, 35.22], [-2.16, 10.27, 33.55], [4.85, 5.84, 32.41], [-0.25, 6.04, 43.67], [0.21, 8.77, 42.89], [1.12, 6.59, 41.32], [1.57, 9.32, 40.52], [-0.24, 6.04, 38.82], [0.22, 8.77, 37.99], [1.1, 6.65, 36.35], [1.7, 9.34, 35.36], [-0.26, 5.97, 34.0], [0.21, 8.71, 33.08]], "largest_force_eV_per_A": 0.041}, "notes_on_the_results": {"warnings": ["The Fermi level has reached r²SCAN's own valence band, whose carriers hold it back, so the barriers are less sure. The edges are read just behind the relaxed atoms.", "The joined cell has rearranged, moving an atom of Cu in Cu₃PSe₄ by 3.7 Å, and another search could end elsewhere.", "The crystals have begun to react or mix, and the values include that. These atoms have lost at least half of their shortest bonds to their own crystal, and are bonded to the other: 1 Se of Cu₃PSe₄ (from P to Ti), 1 Cu of Cu₃PSe₄ (from Se to Ti), 2 Se of Cu₃PSe₄ (from Cu to Ti) and 1 P of Cu₃PSe₄ (from Se to Ti)."]}, "run_times": ["structure search with the learned potential PET-MAD and D3 (198 atoms): 687 s on 16 vCPUs (AMD EPYC).", "r²SCAN+rVV10 potentials and edges of a bulk crystal in our DFT code (16 atoms): 9 s on 16 vCPUs (AMD EPYC).", "HSE06 band edges of a bulk crystal in our DFT code (16 atoms): 11 s on 16 vCPUs (AMD EPYC).", "r²SCAN+rVV10 relaxation of a slab in our DFT code, 3 runs (70 to 198 atoms): 39 to 1,099 s each on 16 vCPUs (AMD EPYC).", "r²SCAN+rVV10 single point of a slab in our DFT code (198 atoms): 661 s on 60 vCPUs (Intel Xeon).", "r²SCAN+rVV10 single point of a slab in our DFT code, 2 runs (70 to 128 atoms): 34 to 335 s each on 16 vCPUs (AMD EPYC)."]}